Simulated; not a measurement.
{"property": "structure and energy of a dislocation's core", "host": "AlN", "host_structure": "wurtzite", "dislocation": "threading screw (c-type) dislocation", "burgers_vector": "[0001], 4.98 Å long", "line": "[0001]", "form": "double 6 ring, with bonds between like atoms (rings as seen along the line)", "series": "The threading screw (c-type) dislocation by host and by form, and the dislocations of AlN.", "cell": "A periodic cell of 672 atoms, 10.0 Å long along the line, has two straight dislocations of opposite sign. Each lies 19 Å from the nearest other, and the cell was strained to cancel its mean stress, except along the line.", "method": "Plane-wave PAW DFT, at 0 K, with no vibrations or spin–orbit coupling. Every run has a cutoff of 330 eV (the middle of its fade, and below the program's default for many elements) and Gaussian smearing of 0.01 eV. r²SCAN relaxed the structures, at its own lattice. The values in HSE06 and a dielectric-dependent r²SCAN hybrid (23.6% exact exchange, which is 1/ε∞ in r²SCAN) are single points on those. Each supercell's energy follows the DFT code's search for lower electronic states, magnetic ones included. Forces are under 0.005 eV/Å on a 1×1×1 k-mesh that is shifted by a quarter step. The final energies and bands are on Γ-centred meshes, of 1×1×4 in r²SCAN, and 1×1×2 in HSE06 and the dielectric-dependent r²SCAN hybrid.", "search": "Classical potentials, fitted to other crystals of this sort or to this one, relaxed 2378 starts from elasticity, some after heating. DFT relaxed 4 of their low or well-known forms. It also relaxed 2 from further searches in this crystal or its relatives, by DFT or with a potential's help. The learned potential PET-MAD then relaxed 320 random leaps from the lowest, and DFT relaxed 2 of its other forms. Only neutral, stoichiometric cells of this period were tried.", "definition": "Energies are for each Å of one dislocation, as the mean of the two. The excess is over the same atoms in the perfect crystal, and depends on this cell. The core's energy is that less the array's anisotropic elastic energy, such that a lone dipole of width d along x has 2 E_core + 2 K ln(d/b). So it depends on the choice of b as the core's radius. The excess volume is the cell's over the crystal's for the same atoms, at the crystal's length along the line. Forms are compared by the core's energy, with r²SCAN's elastic energies in every method.", "known_errors": "This kind of calculation missed its check against measurements. Only 4 of 11 HSE06 level depths were within a factor of 1.5 (median error 61%), and those of partials in CdTe, ZnSe and GaN, which charge each other in these cells, were 680–850% too deep. r²SCAN matched 9 of 11 imaged forms, no better than guessing, missing AlN's edge and GaN's mixed core. Two spacings in CdTe were 1% and 11% too wide. Energies and bond lengths are unchecked. For the lowest forms of 12 partials and Lomer dislocations, a cell with 1.8 times the atoms changed the core's energy by 0.005 eV/Å (2%) on average, and the array's HSE06 gap by 0.05 eV (5%). Split and metallic cores can change several times as much. In 19 random cases, twice as many leaps from another seed found a lower form twice, by up to 0.015 eV/Å (4%), and once missed the first search's, by 0.07 eV/Å (12%). In 58 tests of r²SCAN, PBEsol and RPBE on small cells, these settings gave forces within 0.5% of those at 600 eV with the default cores.", "excess_energy_eV_per_ang": {"r²SCAN": 4.691, "HSE06": 4.609, "dielectric-dependent r²SCAN hybrid": 4.839}, "agreement": "They span 0.230 eV/Å, or 5% of their mean size.", "in_r²SCAN": {"core_energy_eV_per_ang": 3.61, "elastic_energy_eV_per_ang": 1.082, "prefactor_K_eV_per_ang": 1.522, "excess_volume_ang3_per_ang": -0.9, "crystal": {"lattice_ang": {"a": 3.107, "c": 4.978}, "stiffness_GPa": {"C11": 409, "C12": 138, "C13": 106, "C33": 385, "C44": 124}}}, "forms": {"energy_over_r²SCAN's_lowest_form_eV_per_ang": {"a bonding from a further search": {"r²SCAN": 0.0, "HSE06": 0.0, "dielectric-dependent r²SCAN hybrid": 0.0}, "double 6 ring, with bonds between like atoms (rings as seen along the line)": {"r²SCAN": 0.289, "HSE06": 0.242, "dielectric-dependent r²SCAN hybrid": 0.287}, "another bonding, which relaxed from the start 'single 6 ring' (rings as seen along the line)": {"r²SCAN": 0.362, "HSE06": 0.374, "dielectric-dependent r²SCAN hybrid": 0.385}}, "agreement": "No method puts another form more than 0.005 eV/Å below r²SCAN's lowest.", "starts_that_gave_no_form_of_their_own": {"double 6 ring, with its middle columns unbonded": "It became another, higher form."}}, "Kohn_Sham_levels": {"about": "In eV above the perfect crystal's valence edge, as the potential at the atoms farthest from the cores places it, and at the mesh's k-points. They include the shifts from the array's strain. Where has_gap is false, bands overlap or are partly filled. bands has up to four filled and four empty ones that reach into the gap (in a magnetic cell each is one spin's), each as its lowest and highest level, its filling, and at its end nearest mid-gap its shares within 2.3 bonds of each core (where an even spread gives 0.08).", "r²SCAN": {"crystal's_gap": 4.91, "highest_filled_level": 2.75, "lowest_empty_level": 4.59, "has_gap": true}, "HSE06": {"crystal's_gap": 5.59, "highest_filled_level": 2.91, "lowest_empty_level": 5.28, "has_gap": true, "bands": [[1.94, 2.33, 1.0, 0.02, 0.95], [1.95, 2.33, 1.0, 0.02, 0.95], [2.33, 2.9, 1.0, 0.01, 0.97], [2.33, 2.91, 1.0, 0.97, 0.01], [5.28, 5.52, 0.0, 0.2, 0.2], [5.41, 5.52, 0.0, 0.48, 0.4], [5.41, 5.53, 0.0, 0.4, 0.48], [5.53, 5.55, 0.0, 0.33, 0.51]]}, "dielectric-dependent r²SCAN hybrid": {"crystal's_gap": 6.64, "highest_filled_level": 3.04, "lowest_empty_level": 6.32, "has_gap": true}}, "structure_in_r²SCAN": {"about": "z is along the line, and y normal to {1-100}. The atoms nearest to a core are given as element, x, y and z in Å from its middle, and Löwdin charge in e (less the cell's mean). Atoms count as bonded within 1.2 times the crystal's bond, and like ones that share no unlike neighbour within 1.22 times their covalent radii's sum and 1.4 bonds (1.5 if both lack a neighbour).", "cell_ang": [[17.18, -18.78, 2.49], [20.11, 18.78, -2.49], [0.0, 0.0, 9.96]], "one of the two cores": {"period_ang": 4.98, "in_9.96_ang_of_line": {"rings_of_3_4_5_or_7_atoms": {"4": 2, "7": 24}, "atoms_without_their_four_usual_neighbours": {"Al bonded to 1 Al and 3 N": 4, "N bonded to 3 Al and 1 N": 4}}, "shortest_and_longest_bonds_ang": {"Al–N": [1.81, 2.09], "Al–Al": [2.3, 2.3], "N–N": [1.56, 1.56]}, "least_and_greatest_bond_angle_deg": [79, 129], "least_and_greatest_Voronoi_volume_percent_over_the_crystal's": [-3.9, 10.4], "atoms": ["N 0.70 -0.33 1.49 -0.65", "N 0.70 -0.33 6.47 -0.65", "N -0.70 0.33 6.47 -0.65", "N -0.70 0.33 1.49 -0.65", "Al 0.96 -0.63 9.47 0.65", "Al 0.96 -0.63 4.49 0.65", "Al -0.96 0.63 4.49 0.65", "Al -0.96 0.63 9.47 0.65", "Al 2.28 0.42 2.56 1.02", "Al 2.28 0.42 7.54 1.02", "Al -2.28 -0.42 7.54 1.02", "Al -2.29 -0.42 2.56 1.02", "Al -0.78 2.23 6.62 1.04", "Al -0.78 2.23 1.64 1.04", "Al 0.78 -2.23 1.64 1.04", "Al 0.78 -2.23 6.62 1.04", "N -0.97 2.29 8.48 -1.05", "N -0.97 2.29 3.50 -1.05", "N 0.97 -2.29 8.48 -1.05", "N 0.97 -2.29 3.50 -1.05", "N 2.46 0.43 9.41 -1.04", "N 2.46 0.43 4.43 -1.04", "N -2.47 -0.43 4.43 -1.04", "N -2.47 -0.43 9.41 -1.04", "Al 2.30 2.16 0.57 1.05", "Al 2.30 2.16 5.55 1.05", "Al -2.31 -2.16 5.55 1.05", "Al -2.31 -2.16 0.57 1.05", "N 0.67 3.09 0.52 -1.03", "N 0.67 3.09 5.50 -1.03", "N -0.67 -3.09 0.52 -1.03", "N -0.67 -3.09 5.50 -1.03", "N 2.23 2.27 7.46 -1.03", "N 2.23 2.27 2.48 -1.03", "N -2.23 -2.27 7.46 -1.03", "N -2.23 -2.27 2.48 -1.03", "Al 0.70 3.11 8.61 1.04", "Al 0.70 3.11 3.63 1.04", "Al -0.70 -3.12 3.63 1.04", "Al -0.70 -3.12 8.61 1.04"]}}, "run_times": ["r²SCAN relaxations of a clean dipole's atoms and cell, in the DFT code, 6 runs (672 atoms): 1,138 to 1,855 s each on 16 vCPUs (AMD EPYC).", "r²SCAN single point of a clean dipole, with a search for lower electronic states, in the DFT code (672 atoms): 25 s on one H200.", "HSE06 single point of a clean dipole, with a search for lower electronic states, in the DFT code (672 atoms): 33 s on one H200.", "dielectric-dependent r²SCAN hybrid single point of a clean dipole, with a search for lower electronic states, in the DFT code (672 atoms): 57 s on one H100.", "a search for other forms of the cores, with the learned potential PET-MAD, 2 runs (672 atoms): 1,500 to 1,821 s each on 16 vCPUs (AMD EPYC).", "r²SCAN single point of the perfect supercell, with a search for lower electronic states, in the DFT code (672 atoms): 19 s on one H200.", "HSE06 single point of the perfect supercell, with a search for lower electronic states, in the DFT code (672 atoms): 34 s on one H200.", "dielectric-dependent r²SCAN hybrid single point of the perfect supercell, with a search for lower electronic states, in the DFT code (672 atoms): 41 s on one H200."]}